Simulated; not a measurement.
{"formula": "Li3YBr6", "space_group": "C2", "property": "orbital make-up of the electronic states", "method": {"name": "r²SCAN+rVV10, with Löwdin's projections of the states", "program": "our DFT code", "known_error": "In our tests on 61 crystals, our DFT code and VASP agreed within 0.05 eV on a centre and 1 point on a share nine times in ten, but another choice of orbitals often changes a share by 10 to 60% of itself, and typically moves a centre by 0.1 eV, or by 0.3 for an early metal's d and 0.7 for a metal's p."}, "notes": ["Our DFT code projects the states on free atoms' orbitals, made orthogonal by Löwdin's method, and our own script averages over energy, so counts and shares are approximate.", "A shell's centre is the mean energy of the middle 80% of its filled states, over all its element's atoms, and its marks are the means around their 10% and 90% points. Its count includes its share of the bonds, so a formally empty shell has one too.", "Energies are from the valence-band top, and states are counted down to −17 eV. A shell may have gaps between its marks, so its centre is a mean and needn't be a level. Weight in a distant band can pull a mark far out, and the centre too.", "The shares of the highest filled and the lowest empty state are means over any states that are degenerate with them. Those within 0.3 eV can differ, since a flatter band nearby can outweigh that state.", "The rest of the states lies in shells that aren't named, such as most elements' outer s, or in no orbital, as between the atoms. Most metals' empty p shells aren't projected on, so their neighbours' counts and shares take in part of that weight.", "The d shell of Y is wide enough to take in part of the neighbours' states, so its weight in the filled states can be too high.", "These states are calculated without spin–orbit coupling, which would split Br 4p.", "The remaining notes are on the crystal's structure and ground state.", "The gap of a halide in r²SCAN+rVV10 is typically 25 to 35% too narrow, by our tests."], "values": {"filled_shells": {"Y 4d": {"electrons_per_atom": 1.7, "centre_eV": null, "lower_mark_eV": null, "upper_mark_eV": -0.9}, "Br 4p": {"electrons_per_atom": 5.5, "centre_eV": -1.31, "lower_mark_eV": -2.5, "upper_mark_eV": -0.3}}, "shares_within_0.3_eV_of_the_valence_band_top_percent": {"Br 4p": 99, "Y 4d": 1, "the rest": 1}, "shares_within_0.3_eV_of_the_conduction_band_bottom_percent": {"Y 4d": 83, "Br 4p": 9, "the rest": 8}, "shares_of_the_highest_filled_state_percent": {"Br 4p": 99, "the rest": 1}, "shares_of_the_lowest_empty_state_percent": {"Y 4d": 82, "Br 4p": 8, "the rest": 9}}, "structure": {"cell": {"a": 6.816, "b": 11.812, "c": 6.762, "beta": 109.89}, "sites": [["Li", "2a", 0, 0, 0], ["Li", "2a", 0, 0.3388, 0], ["Li", "2b", 0, 0.5043, 0.5], ["Y", "2a", 0, 0.6692, 0], ["Br", "4c", 0.2425, 0.4991, 0.2527], ["Br", "4c", 0.2447, 0.1624, 0.2453], ["Br", "4c", 0.2462, 0.3394, 0.7599]], "relaxed_in": "r²SCAN+rVV10", "starting_structure": "a guess, made by putting other elements into another crystal's structure, and relaxing or resizing it with learned potentials"}, "ground_state": {"method": "r²SCAN+rVV10", "program": "our DFT code", "energy_above_hull_meV_per_atom": 3, "magnetic_order": "none"}, "notes_on_the_results": {"notes": ["Part of Y 4d lies far down, among the s bands, which pull its lower mark down to −13.0 eV, and can pull its centre too, which comes out at −2.92 eV, so neither is given as a value."]}, "run_times": {"this_property": ["Our DFT code, r²SCAN+rVV10 single point with density of states (10 atoms, 100 k-points, 900-point k-mesh for the density of states): 58 s on 16 vCPUs (Intel Xeon)."]}}